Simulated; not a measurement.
{"formula": "Ba2SrTcO6", "space_group": "P2_1/c", "property": "plasma frequency and Fermi velocity", "method": {"name": "r²SCAN", "program": "The DFT code and BoltzTraP2 26.3.1", "known_error": "In our tests on 28 metals, its plasma frequencies missed the measured ones by 13% in the median and were mostly too high, most of all in the magnets Fe and FeSn, at 1.7 and 2.6 times the measured."}, "notes": ["BoltzTraP2 interpolated the bands from 490 irreducible k-points. The sums over the Fermi surface are at 300 K, without spin–orbit coupling. The plasma frequency is Drude's, unscreened. All electrons are taken to have one mean free path λ, which isn't calculated. Correlations that make electrons heavier are left out.", "These are the figures of the magnetic order that is given, and can change much with that order.", "The remaining notes are on the crystal's structure and ground state.", "The crystal's structure is within 0.1 Å of space group C2/m.", "Without a U, r²SCAN can turn an insulating oxide or halide with moments into a metal.", "r²SCAN can give a metal moments that are too large, or that the real one lacks, and can choose the wrong order."], "caution": "Some of these results are doubtful; see the notes after them.", "values": {"plasma_frequency_eV": 0.33, "rms_fermi_velocity_1e5_m_per_s": 0.73, "resistivity_times_mean_free_path_1e-16_ohm_m2": 368, "lowest_plasma_frequency_eV": 0.25, "highest_plasma_frequency_eV": 0.37, "resistivity_times_mean_free_path_along_best_axis_1e-16_ohm_m2": 292, "resistivity_times_mean_free_path_along_worst_axis_1e-16_ohm_m2": 587, "spin_polarisation_of_current_percent": 100}, "structure": {"cell": {"a": 6.126, "b": 6.007, "c": 10.377, "beta": 125.14}, "sites": [["Ba", "4e", 0.26, 0.003, 0.7538], ["Sr", "2a", 0, 0, 0], ["Tc", "2d", 0.5, 0, 0.5], ["O", "4e", 0.2145, 0.0008, 0.2821], ["O", "4e", 0.3134, 0.7201, 0.0352], ["O", "4e", 0.3247, 0.232, 0.5385]], "relaxed_in": "r²SCAN", "starting_structure": "a guess, made by putting other elements into another crystal's structure, and relaxing or resizing it with learned potentials"}, "ground_state": {"method": "r²SCAN", "program": "dft", "energy_above_hull_meV_per_atom": 0, "magnetic_order": "ferromagnetic"}, "notes_on_the_results": {"notes": ["The plasma frequency is 0.37 eV along c, 0.35 along b and 0.25 normal to the bc plane, with a root mean square of 0.33.", "The resistivity times λ is 292 × 10⁻¹⁶ Ω m² along c, 329 along b and 587 normal to the bc plane, with a harmonic mean of 368.", "The mean plasma frequency is 0.33 eV for the majority spin and 0.00 eV for the minority spin, which add in squares. In these sums the two spins have 0.12 and 0.00 states per eV and atom. With one relaxation time, the current's spin polarisation is 100%, in favour of the majority spin.", "In this method it has few carriers, whose number rests on a slight overlap of the bands, so these figures are only rough."]}, "run_times": {"this_property": ["r²SCAN single point with band energies, 5 runs (20 atoms, 288 k-points, spin-polarised): from 29 s (bands at 74 k-points) to 2.4 min (bands at 490 k-points) on 16 vCPUs, summing to 8.2 min.", "BoltzTraP2, band interpolation and Boltzmann transport, 3 runs (20 atoms, 8 bands): from 3 s (74 irreducible k-points) to 3 s (490 irreducible k-points) on 4 vCPUs (Intel Xeon), summing to 9 s.", "Together these used 2.2 vCPU-hours."]}}